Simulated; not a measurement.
{"formula": "Ca4PtAg3", "space_group": "Pm", "property": "orbital make-up of the electronic states", "method": {"name": "r²SCAN, with Löwdin's projections of the states", "program": "our DFT code", "known_error": "In our tests on 61 crystals, our DFT code and VASP agreed within 0.05 eV on a centre and 1 point on a share nine times in ten, but another choice of orbitals often changes a share by 10 to 60% of itself, and typically moves a centre by 0.1 eV, or by 0.3 for an early metal's d and 0.7 for a metal's p."}, "notes": ["Our DFT code projects the states on free atoms' orbitals, made orthogonal by Löwdin's method, and our own script averages over energy, so counts and shares are approximate.", "A shell's centre is the mean energy of the middle 80% of its filled states, over all its element's atoms, and its marks are the means around their 10% and 90% points. Its count includes its share of the bonds, so a formally empty shell has one too.", "Energies are from the Fermi level, and states are counted down to −12 eV. A shell may have gaps between its marks, so its centre is a mean and needn't be a level. Weight in a distant band can pull a mark far out, and the centre too.", "Densities of states are of both spins, and are converged to about 5%, except beside narrow peaks and in dips. Those at the Fermi level are averaged over about 0.1 eV, so beside a steep edge they take in its tail.", "The empty d shell of Ca is projected on for the shares, and not for the counts.", "The d shell of Ca is wide enough to take in part of the neighbours' states, so its weight at the Fermi level can be too high.", "These states are calculated without spin–orbit coupling, which would split Pt 5d."], "caution": "Some of these results are doubtful; see the notes after them.", "values": {"filled_shells": {"Pt 5d": {"electrons_per_atom": 9.5, "centre_eV": -2.78, "lower_mark_eV": -3.7, "upper_mark_eV": -2.2}, "Ag 4d": {"electrons_per_atom": 9.9, "centre_eV": -5.2, "lower_mark_eV": -5.7, "upper_mark_eV": -4.5}}, "states_at_the_fermi_level_per_eV_per_atom": 0.45, "mean_states_per_eV_per_atom_in_ranges_from_the_fermi_level": {"−1.5 to 0 eV": 0.31, "−0.3 to 0 eV": 0.4, "0 to 0.3 eV": 0.52, "0 to 1.5 eV": 0.68}, "shares_at_the_fermi_level_percent": {"Ca 3d": 44, "Pt 5d": 3, "Ag 4d": 2, "the rest": 51}, "states_at_the_fermi_level_per_eV_per_atom_of_its_element": {"Ca 3d": 0.39, "Pt 5d": 0.12, "Ag 4d": 0.023}}, "structure": {"cell": {"a": 5.877, "b": 4.566, "c": 7.609, "beta": 90.61}, "sites": [["Ca", "1a", 0, 0, 0], ["Ca", "1a", 0.2484, 0, 0.5156], ["Ca", "1b", 0.5082, 0.5, 0.1287], ["Ca", "1b", 0.7242, 0.5, 0.6617], ["Pt", "1a", 0.5042, 0, 0.8626], ["Ag", "1a", 0.7438, 0, 0.3639], ["Ag", "1b", 0.0063, 0.5, 0.2994], ["Ag", "1b", 0.2298, 0.5, 0.7898]], "relaxed_in": "r²SCAN", "starting_structure": "a guess, made by putting other elements into another crystal's structure, and relaxing or resizing it with learned potentials"}, "ground_state": {"method": "r²SCAN", "program": "our DFT code", "energy_above_hull_meV_per_atom": 0, "magnetic_order": "none"}, "notes_on_the_results": {"notes": ["Within 1.5 eV of the Fermi level the density of states, per eV and atom and averaged over about 0.1 eV, is highest (0.91) at +1.10 eV. Within 1.5 eV of the Fermi level it is lowest (0.17) at −1.10 eV.", "The rest of the states lies in shells that aren't named, such as most elements' outer s, or in no orbital, as between the atoms. At the Fermi level it is so large that the named shells are a poor description. Most metals' empty p shells aren't projected on, so their neighbours' counts and shares take in part of that weight."]}, "run_times": {"this_property": ["Our DFT code, r²SCAN single point with density of states, 2 runs (8 atoms, 240 k-points, 1,485-point k-mesh for the density of states): 58 to 59 s each on 16 vCPUs (AMD EPYC).", "Of these, the runs added for the analysis of the shells (methods run: r²SCAN) used 16 vCPU-minutes.", "Of these, the runs added for the analysis of the Fermi level (methods run: r²SCAN) used 15 vCPU-minutes.", "A calculation may also rest on runs that weren't added for it."]}}